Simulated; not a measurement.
{"property": "nucleation of a metal on a surface: a small cluster, flat against heaped", "metal": "Ti", "atoms": 3, "substrate": "Rh(111)", "series": ["Ti clusters on Rh(111), by the number of atoms", "Clusters of 3 atoms on Rh(111), by the metal", "Clusters of 3 Ti atoms, by the substrate"], "slab": "The slab was cut from the bulk crystal, and its lowest 32 atoms are held. Its cell has 64 atoms.", "method": "Plane-wave PAW DFT, with a dipole correction, a 3×3 k-mesh and 0.15 eV of Gaussian smearing, from which the energies are extrapolated to none. PBEsol (cutoff 420 eV) chose the structures. r²SCAN+rVV10 (450 eV) and RPBE (420 eV) relaxed those again wherever they give a value, with no wider search. Each of these has its own lattice constant. In the DFT code each final energy had a search for lower electronic states with collinear spins, which doesn't try every magnetic order. There is no spin–orbit, zero-point or thermal term, and no vibrations were calculated. The free atom is in each method's lowest state, which needn't be the real atom's.", "search": "The learned potentials PET-MAD-S v1.6.0 and PET-OMat-S v1.0.0 (with D3) relaxed 200 random, grown and altered starts, and any that split or came within 4.3 Å of its periodic image was dropped. PBEsol at 420 eV on a 2×2 k-mesh shifted off Γ began to relax 6 of their low structures, and went on with 3, of which 2 had the full settings. A potential also chose some of the relaxations' steps, but every structure here ends on DFT's own forces (at most 0.06 eV/Å, or 0.08 in the other relaxed methods).", "definitions": "A cluster is heaped if an atom sits on top of others, or stands over 1.2 Å above one and clearly further from the slab, so an upright one counts. Any other is called flat, and can be tilted, puckered or even three-dimensional. Either may be a saddle. One under which a bond of the slab has parted counts apart, as reacted. Reactions, alloying and defects weren't searched for. But for their difference, the energies are of the lower of flat and heaped, and a positive binding is a gain.", "known_errors": "This method missed our own marks against measurements. In r²SCAN+rVV10, dimers' binding on metals had a median error of 47% (0.09 eV; always guessing the measured median gives 34%), too strong in 6 of 14, with the right sign in 10 of 11 changes over 0.1 eV. Lone atoms' binding, nearly all on metals, had a median error of 26% (0.53 eV; always guessing the measured median gives 15%), too strong in 21 of 26, with the right sign in 48 of 62 changes over 0.1 eV. Whether the flat cluster of six is the lower gave the observed wetting in 50 of 59 pairs, and wrongly said 'wets' in 9 and 'does not wet' in 0, while guessing that metals alone are wetted gets 50. No nitride, silica or passivated face was among these. A search of twice the effort from another seed, on 25 random pairs of this sort, ended over 0.1 eV lower for 8 of 129 structures and as much higher for 1 (by at most 1.2 eV, or 11% of that one's binding against free atoms). It found 6 forms that the first hadn't, and missed 3. With a denser mesh (and a metal one layer thicker) or a wider sheet, the binding per atom of 12 clusters of four against free atoms moved by at most 0.09 eV (2%). Heaped less flat moved by at most 0.11 eV (10% of its mean size), but for one case whose new search missed the lowest heap, by 2.0 eV.", "doubts": ["Some of these results are doubtful; see the notes after them."], "energies_eV": {"binding per atom, against lone adatoms": {"PBEsol": -0.24, "r²SCAN+rVV10": -0.22, "RPBE": -0.19}, "binding of the last atom, against a lone adatom": {"PBEsol": -0.41, "r²SCAN+rVV10": -0.38, "RPBE": -0.35}, "energy per atom over the bulk metal": {"PBEsol": -1.03, "r²SCAN+rVV10": -1.1, "RPBE": -0.91}, "binding per atom, against free atoms": {"PBEsol": 6.85, "r²SCAN+rVV10": 5.98, "RPBE": 5.72}}, "agreement_on_the_sign": {"binding per atom, against lone adatoms": "all 3 methods agree"}, "forms_not_found": {"heaped": "The potentials' search gave no heaped structure, so DFT tried none."}, "structures_in_PBEsol": {"surface_cell_ang": [[10.69, 0.0], [5.35, 9.26]], "flat": {"shape": "planar", "raised_atoms": 0, "distances_between_neighbours_ang": [3.35, 3.35, 3.35], "each_atom's_nearest_in_the_slab_ang": ["Rh 2.22, Rh 2.23, Rh 2.52", "Rh 2.22, Rh 2.22, Rh 2.52", "Rh 2.22, Rh 2.23, Rh 2.52"], "heights_over_the_clean_slab's_highest_atom_but_H_ang": [1.76, 1.76, 1.76], "largest_move_of_a_slab_atom_but_H_ang": 0.15, "bader_charge_e": 3.08, "atoms'_Hirshfeld_moments_muB": [0.0, 0.0, 0.0], "moment_of_the_cell_muB": 0.0, "work_function_eV": 3.38, "binding_within_the_cluster_lifted_off_and_frozen_eV": 3.37, "binding_of_that_frozen_cluster_to_the_slab_eV": 17.19, "distance_to_its_periodic_image_ang": 7.3, "atoms_from_its_middle_ang": ["Ti 1.68 -0.97 0.00", "Ti -1.67 -0.97 0.00", "Ti 0.00 1.94 0.00"], "nearest_slab_atoms_ang": ["Rh 1.35 -2.40 -1.67", "Rh -1.40 2.37 -1.67", "Rh -1.34 -2.40 -1.67", "Rh -2.75 0.04 -1.67", "Rh 2.75 0.03 -1.67", "Rh 1.40 2.37 -1.67", "Rh 0.00 0.00 -1.61", "Rh -4.02 -2.32 -1.73", "Rh 4.03 -2.32 -1.73", "Rh 0.00 4.65 -1.73"]}}, "lone_adatom": {"binding_against_the_free_atom_eV": {"PBEsol": 7.09, "r²SCAN+rVV10": 6.2, "RPBE": 5.91}, "in_PBEsol": {"each_atom's_nearest_in_the_slab_ang": ["Rh 2.28, Rh 2.29, Rh 2.29"], "heights_over_the_clean_slab's_highest_atom_but_H_ang": [1.68], "largest_move_of_a_slab_atom_but_H_ang": 0.11, "bader_charge_e": 1.15, "atoms'_Hirshfeld_moments_muB": [0.0], "moment_of_the_cell_muB": 0.0, "work_function_eV": 4.36}}, "free_atom's_unpaired_electrons": {"PBEsol": 4.0, "r²SCAN+rVV10": 4.0, "RPBE": 3.7}, "bulk_metal_cohesive_energy_eV": {"PBEsol": 5.82, "r²SCAN+rVV10": 4.87, "RPBE": 4.81}, "clean_slab_in_PBEsol": {"work_function_eV": 5.29}, "other_runs": "Those of the lone adatom, the clean slab and the other references are in this pair's record of two atoms, and each smaller cluster's in its own.", "notes_on_the_results": {"doubts": ["With 2 Ti a reacted structure lies lower in PBEsol, so the intact ones that the energies use are only metastable.", "The clean slab is magnetic in r²SCAN+rVV10, which may be an artefact, and the energies there include whatever of that magnetism the metal quenches."]}, "run_times": ["search for a cluster's structures on the learned potential PET-MAD-S v1.6.0 (67 atoms): 299 s on 8 vCPUs (Intel Xeon).", "search for a cluster's structures on the learned potential PET-OMat-S v1.0.0 (67 atoms): 362 s on 8 vCPUs (AMD EPYC).", "PBEsol points of a first look at a cluster (first steps chosen on PET-MAD-S v1.6.0, corrected to them), in the DFT code, 4 runs (67 atoms): 165 to 293 s each on 8 vCPUs (AMD EPYC, AMD EPYC 9755, Intel Xeon).", "PBEsol points of a first look at a cluster (first steps chosen on PET-OMat-S v1.0.0, corrected to them), in the DFT code, 2 runs (67 atoms): 166 to 235 s each on 8 vCPUs (AMD EPYC).", "PBEsol points that relax a cluster, with the search for lower states (first steps chosen on PET-MAD-S v1.6.0, corrected to them), in the DFT code, 2 runs (67 atoms): 282 to 290 s each on 16 vCPUs (AMD EPYC).", "r²SCAN+rVV10 points that relax a cluster, with the search for lower states (first steps chosen on PET-MAD-S v1.6.0, corrected to them), in the DFT code (67 atoms): 643 s on 16 vCPUs (AMD EPYC).", "RPBE points that relax a cluster, with the search for lower states (first steps chosen on PET-MAD-S v1.6.0, corrected to them), in the DFT code (67 atoms): 324 s on 16 vCPUs (AMD EPYC).", "PBEsol single points of a cluster lifted off its slab, with the search for lower states, in the DFT code (3 atoms): 67 s on 8 vCPUs (AMD EPYC)."]}